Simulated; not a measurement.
{"formula": "CmBO3", "space_group": "Pnma", "property": "effective masses", "method": {"name": "r²SCAN without spin–orbit coupling or phonons, as the bare bands' conductivity masses, averaged over each edge's carriers at 300 K", "program": "The DFT code and BoltzTraP2 26.3.1", "known_error": "We have no test on magnets or on bands as narrow as its electrons', whose masses depend strongly on the functional, and whose real carriers often hop as small polarons."}, "notes": ["A carrier's mass is the harmonic mean over directions.", "The distance to the next band is the least at one k-point, among the states within 0.1 eV of the edge.", "The moments are held in their order, which a real crystal may have lost at 300 K. Another order, even of nearly the same energy, can halve or double a heavy mass.", "In reality an actinide's 5f bands are much changed by spin–orbit coupling and by correlation, which are left out, so the figures for any edge that is made of them are only a rough guide.", "Coordinates of k are in the reciprocal axes of the conventional cell.", "The remaining notes are on the crystal's structure and ground state.", "Nearly all the compounds of Cm from which the hull is built are copies of like elements' compounds, so a missing competing phase is likelier than usual.", "The gap in r²SCAN is typically 20 to 30% too narrow, by our tests.", "With spin–orbit coupling a gap in r²SCAN is usually too narrow, so it needn't be nearer the real one than the gap without.", "r²SCAN can choose the wrong magnetic order, or give one to a crystal that really has none."], "caution": "The crystal's structure or ground state is in some doubt; see the notes after the results.", "values": {"electron_mass_mₑ": 21, "electron_masses_by_direction_mₑ": {"along b": 15, "along c": 20, "along a": 34}, "electron_density_of_states_mass_mₑ": 12, "effective_density_of_conduction_states_at_300_K_per_cm3": 1e+21, "conduction_bottom_at": "Γ", "distance_to_the_next_conduction_band_of_its_spin_eV": 0.0, "hole_mass_mₑ": 1.3, "hole_masses_by_direction_mₑ": {"along b": 0.81, "along c": 0.98, "along a": 14}, "hole_density_of_states_mass_mₑ": 1.9, "effective_density_of_valence_states_at_300_K_per_cm3": 6.5e+19, "valence_top_at": "zone-boundary point k = (0.5, 0, 0)", "distance_to_the_next_valence_band_of_its_spin_eV": 0.62}, "structure": {"cell": {"a": 5.714, "b": 5.046, "c": 8.06}, "sites": [["Cm", "4c", 0.2422, 0.25, 0.0856], ["B", "4c", 0.0816, 0.25, 0.7373], ["O", "4c", 0.0971, 0.25, 0.5684], ["O", "8d", 0.0865, 0.0157, 0.8237]], "relaxed_in": "r²SCAN", "starting_structure": "a guess, made by putting other elements into another crystal's structure, with its cell estimated from like compounds, by learned potentials and a fit to DFT's volumes"}, "ground_state": {"method": "r²SCAN", "program": "dft", "energy_above_hull_meV_per_atom": 7, "magnetic_order": "antiferromagnetic"}, "notes_on_the_results": {"notes": ["The remaining notes are on the crystal's structure and ground state.", "The crystal lies 7 meV per atom above another structure of this formula, one built by analogy with a form of GdBO₃, in space group C2/c.", "In rougher runs, whose k-points may differ, another magnetic order lies only 1.0 meV per Cm above the one that is given, and has a gap in r²SCAN that is about 0.4 eV wider."]}, "run_times": {"this_property": ["r²SCAN single point with band energies, 5 runs (20 atoms, 180 k-points, spin-polarised): from 52 s (bands at 54 k-points) to 1.9 min (bands at 227 k-points) on 16 vCPUs (AMD EPYC), summing to 7.4 min.", "BoltzTraP2, band interpolation and Boltzmann transport (20 atoms, 32 bands, 413 irreducible k-points): 11 s on 4 vCPUs (Intel Xeon).", "Together these used 2.0 vCPU-hours."]}}